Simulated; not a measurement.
{"series": "Ordered monolayers: R = dodecyl; bare Ag(111); 3.47 molecules per nm²", "what_changes": "the head", "about": "These values are gathered from the members' own records, and the series may have further members that aren't given here. A pair of members is compared in the methods that have both. The methods disagree on it if two put it in opposite orders, each by more than any stated margin, and it's otherwise too close to tell if one is within that margin. Signs are counted likewise. A percentage is null where the mean size is within the margin. Agreement between methods doesn't show that they're right.", "quantities": [{"quantity": "the energy of the equation, per molecule, in eV", "methods_and_checks": ["Plane-wave PAW DFT in VASP 6.6.1, at 0 K with no vibrations. rev-vdW-DF2 relaxed the structures, and r²SCAN+rVV10, optB88-vdW and BEEF-vdW are single points on those. These calculations missed our marks against measured monolayers, as their changes of work function are off by 69 to 87%, mostly too negative, and their energies are unchecked. A second, harder search of 55 random layers found a packing over 0.1 eV lower for 3 of them, by up to 0.3 eV (16%). It moved their changes of work function, which depend strongly on the packing, by about 0.14 eV (12%) on average, and by up to 1.6 eV."], "members": [{"member": "R–PO(OH)₂ → RPO₃* + H₂", "rev-vdW-DF2": -0.79, "r²SCAN+rVV10": -1.11, "optB88-vdW": -1.4, "BEEF-vdW": -0.56}, {"member": "R–PO(OH)₂ → RPO₃H* + ½ H₂", "rev-vdW-DF2": -1.99, "r²SCAN+rVV10": -2.27, "optB88-vdW": -2.53, "BEEF-vdW": -1.49}, {"member": "R–SO₃H → RSO₃* + ½ H₂", "rev-vdW-DF2": -1.7, "r²SCAN+rVV10": -1.98, "optB88-vdW": -2.25, "BEEF-vdW": -1.34}], "agreement": {"margin": 0.1, "all methods": {"on_each_member's_sign": {"agree": 3, "disagree": 0}, "on_each_pair's_order": {"agree": 3, "disagree": 0}}, "r²SCAN+rVV10 against rev-vdW-DF2": {"on_each_member's_sign": {"agree": 3, "disagree": 0}, "on_each_pair's_order": {"agree": 3, "disagree": 0}, "mean_difference": -0.293, "mean_absolute_difference_as_percent_of_the_mean_size": 19.6, "mean_absolute_difference_in_changes_between_members_as_percent_of_their_mean_size": 3.3}, "optB88-vdW against rev-vdW-DF2": {"on_each_member's_sign": {"agree": 3, "disagree": 0}, "on_each_pair's_order": {"agree": 3, "disagree": 0}, "mean_difference": -0.567, "mean_absolute_difference_as_percent_of_the_mean_size": 37.9, "mean_absolute_difference_in_changes_between_members_as_percent_of_their_mean_size": 5.8}, "BEEF-vdW against rev-vdW-DF2": {"on_each_member's_sign": {"agree": 3, "disagree": 0}, "on_each_pair's_order": {"agree": 3, "disagree": 0}, "mean_difference": 0.363, "mean_absolute_difference_as_percent_of_the_mean_size": 24.3, "mean_absolute_difference_in_changes_between_members_as_percent_of_their_mean_size": 22.5}}}, {"quantity": "the change of work function, in eV", "methods_and_checks": ["Plane-wave PAW DFT in VASP 6.6.1, at 0 K with no vibrations. rev-vdW-DF2 relaxed the structures, and r²SCAN+rVV10, optB88-vdW and BEEF-vdW are single points on those. These calculations missed our marks against measured monolayers, as their changes of work function are off by 69 to 87%, mostly too negative, and their energies are unchecked. A second, harder search of 55 random layers found a packing over 0.1 eV lower for 3 of them, by up to 0.3 eV (16%). It moved their changes of work function, which depend strongly on the packing, by about 0.14 eV (12%) on average, and by up to 1.6 eV."], "members": [{"member": "R–PO(OH)₂ → RPO₃* + H₂", "rev-vdW-DF2": 0.11, "r²SCAN+rVV10": 0.26, "optB88-vdW": 0.16, "BEEF-vdW": 0.39}, {"member": "R–PO(OH)₂ → RPO₃H* + ½ H₂", "rev-vdW-DF2": -0.59, "r²SCAN+rVV10": -0.55, "optB88-vdW": -0.57, "BEEF-vdW": -0.4}, {"member": "R–SO₃H → RSO₃* + ½ H₂", "rev-vdW-DF2": 0.75, "r²SCAN+rVV10": 0.81, "optB88-vdW": 0.78, "BEEF-vdW": 0.94}], "agreement": {"margin": 0.3, "all methods": {"on_each_member's_sign": {"agree": 2, "disagree": 0, "too_close_to_tell": 1}, "on_each_pair's_order": {"agree": 3, "disagree": 0}}, "r²SCAN+rVV10 against rev-vdW-DF2": {"on_each_member's_sign": {"agree": 2, "disagree": 0, "too_close_to_tell": 1}, "on_each_pair's_order": {"agree": 3, "disagree": 0}, "mean_difference": 0.0833, "mean_absolute_difference_as_percent_of_the_mean_size": 17.2, "mean_absolute_difference_in_changes_between_members_as_percent_of_their_mean_size": 8.2}, "optB88-vdW against rev-vdW-DF2": {"on_each_member's_sign": {"agree": 2, "disagree": 0, "too_close_to_tell": 1}, "on_each_pair's_order": {"agree": 3, "disagree": 0}, "mean_difference": 0.0333, "mean_absolute_difference_as_percent_of_the_mean_size": 6.9, "mean_absolute_difference_in_changes_between_members_as_percent_of_their_mean_size": 2.2}, "BEEF-vdW against rev-vdW-DF2": {"on_each_member's_sign": {"agree": 2, "disagree": 0, "too_close_to_tell": 1}, "on_each_pair's_order": {"agree": 3, "disagree": 0}, "mean_difference": 0.22, "mean_absolute_difference_as_percent_of_the_mean_size": 45.5, "mean_absolute_difference_in_changes_between_members_as_percent_of_their_mean_size": 6.7}}}]}